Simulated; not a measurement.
{"material": "amorphous Si₈₁Y₁₉ oxynitride with 34% N", "family": "silicate, aluminate and oxynitride glasses", "design": {"Al": 0, "Mg": 0, "Sr": 0, "La": 0, "Y": 19, "Sc": 0, "Ta": 0, "Ti": 0, "nitrogen": 34}, "nominal_atomic_percent": {"Si": 30.82, "Y": 7.23, "O": 40.89, "N": 21.06}, "method": "One small cell of this glass, which a learned potential quenched from the melt. r²SCAN in the DFT code relaxed the atoms without spin, in a cell whose volume the potential had set, and HSE06 was run on the result. A gap lies between a cell's highest filled and lowest empty levels at Γ, so tail and defect states count. The formation energy is from the elements' crystals and O₂ and N₂ molecules, with no correction. The quench is many orders of magnitude faster than any real melt's, and the glass has no hydrogen or pores, so a deposited film may be denser or lighter. This composition may crystallise, unmix or lose nitrogen when it is really melted.", "check_against_measurements": "None of these values has been checked against measurements.", "atoms_in_the_cell": {"N": 17, "O": 32, "Si": 25, "Y": 5}, "shows_crystalline_order": false, "formation_energy_ev_per_atom": -2.326, "r2scan_gap_ev": 4.03, "hse06_gap_ev": 4.948, "relaxation": {"converged": true, "steps": 8, "energy_change_ev": -0.152, "largest_force_left_ev_per_angstrom": 0.021}, "structure_from_the_learned_potential": {"cubic_cell_side_angstrom": 10.073, "positions_angstrom": {"N": [[2.3, 6.711, 7.642], [1.599, 4.123, 6.235], [3.385, 3.202, 1.131], [1.379, 4.99, 1.538], [3.572, 5.965, 0.008], [4.325, 1.186, 2.62], [2.1, 2.938, 3.465], [4.077, 5.007, 7.408], [4.76, 3.731, 4.024], [5.854, 3.041, 6.724], [3.221, 2.395, 7.746], [7.995, 1.324, 7.05], [6.763, 8.814, 6.147], [1.648, 4.368, 8.987], [9.025, 0.673, 9.702], [6.444, 1.309, 4.526], [4.182, 1.222, 5.419]], "O": [[8.32, 4.06, 6.427], [0.453, 2.119, 8.004], [0.653, 6.899, 9.864], [5.191, 8.922, 3.981], [4.37, 6.039, 2.595], [2.171, 9.965, 6.318], [9.993, 3.899, 3.664], [3.751, 9.993, 8.207], [0.306, 2.557, 1.21], [5.106, 7.435, 8.121], [9.544, 6.829, 2.267], [7.713, 3.398, 8.823], [10.033, 0.337, 2.264], [7.549, 7.701, 3.597], [7.357, 6.477, 7.232], [0.416, 1.932, 5.374], [6.85, 5.347, 0.398], [9.932, 9.575, 7.47], [2.208, 7.497, 1.814], [5.272, 3.404, 9.329], [5.686, 6.42, 4.819], [7.052, 2.806, 1.318], [6.122, 0.74, 9.617], [7.313, 8.511, 9.015], [8.862, 6.088, 5.038], [9.801, 5.915, 7.604], [0.273, 8.062, 4.399], [3.168, 5.889, 4.931], [7.455, 9.492, 1.38], [4.838, 8.099, 1.069], [8.614, 0.119, 4.565], [1.667, 0.382, 0.072]], "Si": [[9.152, 7.183, 3.883], [3.74, 6.989, 1.401], [9.398, 0.917, 7.999], [3.686, 2.783, 2.773], [0.906, 3.577, 2.358], [8.586, 5.648, 6.568], [4.626, 3.466, 7.828], [0.304, 0.929, 0.781], [1.031, 3.27, 4.803], [6.749, 3.76, 0.045], [0.998, 5.912, 8.566], [0.883, 6.596, 1.433], [4.901, 0.464, 4.02], [3.925, 6.357, 8.44], [7.481, 0.364, 5.68], [6.296, 7.935, 4.693], [2.723, 5.424, 6.408], [7.453, 9.987, 9.883], [1.648, 3.173, 7.743], [4.533, 5.466, 4.111], [3.388, 0.828, 6.877], [7.484, 2.957, 7.281], [2.619, 4.507, 0.396], [6.628, 7.87, 7.634], [5.334, 2.531, 5.188]], "Y": [[7.917, 1.243, 2.592], [4.111, 1.135, 0.186], [0.741, 0.027, 4.508], [6.858, 7.323, 1.244], [1.718, 8.996, 8.297]]}}, "structure_relaxed_by_dft": {"cubic_cell_side_angstrom": 10.073, "positions_angstrom": {"N": [[2.3, 6.703, 7.649], [1.586, 4.109, 6.238], [3.383, 3.169, 1.14], [1.432, 4.988, 1.572], [3.567, 5.943, 0.011], [4.301, 1.154, 2.635], [2.079, 2.907, 3.477], [4.072, 4.998, 7.395], [4.73, 3.71, 4.052], [5.858, 3.044, 6.737], [3.237, 2.391, 7.743], [8.008, 1.341, 7.031], [6.768, 8.808, 6.151], [1.641, 4.341, 9.01], [8.997, 0.715, 9.687], [6.471, 1.327, 4.527], [4.211, 1.198, 5.439]], "O": [[8.317, 4.069, 6.43], [0.482, 2.091, 7.987], [0.661, 6.871, 9.886], [5.257, 8.926, 3.954], [4.336, 5.985, 2.605], [2.123, 10.04, 6.326], [9.998, 3.947, 3.646], [3.724, 9.983, 8.208], [0.289, 2.571, 1.218], [5.106, 7.421, 8.14], [9.576, 6.804, 2.29], [7.71, 3.418, 8.827], [10.005, 0.344, 2.236], [7.585, 7.694, 3.589], [7.352, 6.463, 7.267], [0.305, 1.954, 5.33], [6.838, 5.353, 0.425], [9.902, 9.57, 7.47], [2.235, 7.509, 1.799], [5.257, 3.452, 9.341], [5.685, 6.422, 4.805], [7.034, 2.805, 1.301], [6.106, 0.762, 9.496], [7.311, 8.531, 9.017], [8.885, 6.128, 5.08], [9.806, 5.903, 7.63], [0.338, 8.053, 4.379], [3.158, 5.885, 4.932], [7.4, 9.559, 1.349], [4.869, 8.049, 1.106], [8.606, 0.055, 4.556], [1.643, 0.398, 0.05]], "Si": [[9.191, 7.199, 3.896], [3.757, 6.952, 1.412], [9.398, 0.923, 7.989], [3.656, 2.751, 2.788], [0.915, 3.571, 2.362], [8.59, 5.652, 6.591], [4.627, 3.462, 7.839], [0.281, 0.95, 0.76], [0.984, 3.268, 4.799], [6.746, 3.777, 0.052], [1.012, 5.894, 8.587], [0.915, 6.58, 1.457], [4.932, 0.456, 4.02], [3.924, 6.334, 8.444], [7.503, 0.365, 5.679], [6.326, 7.924, 4.689], [2.708, 5.417, 6.408], [7.426, 10.045, 9.858], [1.66, 3.161, 7.747], [4.522, 5.448, 4.121], [3.389, 0.822, 6.879], [7.484, 2.965, 7.293], [2.63, 4.476, 0.406], [6.627, 7.871, 7.647], [5.346, 2.534, 5.201]], "Y": [[7.928, 1.289, 2.6], [4.107, 1.143, 0.157], [0.748, 0.058, 4.466], [6.91, 7.351, 1.191], [1.705, 9.021, 8.273]]}}, "run_times": ["a learned potential's quench at 7 K/ps in LAMMPS, 4 melts to a run, 4 runs (397 to 402 atoms): 3,267 to 5,475 s each on 4 vCPUs (AMD EPYC, Intel Xeon).", "a learned potential's quench of 6 small cells in LAMMPS (84 atoms): 201 s on 4 vCPUs (AMD EPYC).", "r²SCAN relaxation, 6 runs (76 to 84 atoms): 16 to 48 s each on 16 vCPUs (AMD EPYC).", "r²SCAN single point, 6 runs (76 to 84 atoms): 6 to 17 s each on 16 vCPUs (AMD EPYC, Intel Xeon).", "HSE06 single point, 6 runs (76 to 84 atoms): 13 to 42 s each on 16 vCPUs (AMD EPYC, Intel Xeon)."]}